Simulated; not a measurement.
{"material": "P6₃/mmc Ti₃AlC₂(0001) on I4₁/amd HfSiO₄(101)", "family": "metals on semiconductors and insulators", "design": {"substrate": "HfSiO4", "film": "Ti3AlC2", "fit": 1}, "method": "One abrupt interface between two stoichiometric slabs in vacuum, at 0 K, with the film strained to the substrate. Indices are on the axes of each space group's standard setting. Each crystal was relaxed beforehand in r²SCAN+rVV10 in VASP. The learned potential PET-MAD ranked its faces and endings, and with D3 chose the arrangement, and but for magnetic metals and some other magnets set the film's thinning and inner displacements and each slab's far face, which DFT holds as they are. r²SCAN+rVV10 in our DFT code (PAW, 480 eV, dipole correction) relaxed up to 6 Å on each side of the interface, and the same atoms of each slab alone, for up to three pairs of endings. The values are those of the pair with the highest work of separation less the cost of its two cuts, which is the potential's less what the bare slabs gain in DFT. Band edges are those of the unstrained bulk crystals in HSE06, plus any spin–orbit shift from r²SCAN in VASP, lined up by the atoms' potentials in each slab's middle, and followed to the interface along any field there.", "check_against_measurements": {"summary": "The barriers were compared with published measurements on 249 pairs, whatever face was measured and with a pair's two barriers related by its measured gap, and were 0.45 eV off for electrons and 0.53 for holes (root mean square), with the largest misses on wide gaps. Their differences between two substrates under one metal beat predicting none, though for electrons only narrowly without the gaps of over 5 eV, but those between two metals on one substrate didn't: they were 0.44 eV off against 0.38, though 70% of those measured at 0.2 eV or more had the right sign. The works were compared with those of 62 pairs, mostly from liquid drops on ceramics or glass and then raised by 28% (the median by which the solid metals' calculated surface energies exceed their liquids' measured surface tensions), and were 0.76 J/m² too high on average, most of all on nitrides, SiC and diamond, and their differences were worse than predicting none (1.04 against 0.54 J/m²). The dipole is unchecked. Where two metals' barriers were calculated to differ by 0.65 eV or more, the measured difference was typically a third of that, so a ranking of metals is the calculation's, and may not hold in real contacts. The 25 electron barriers that were calculated at 0.6 eV or less, with 1.5 eV or more for holes, were 0.5 eV too low on average. About a fifth of the library was added after this comparison: most of its magnets, ordered alloys and semimetals, every crystal of over 24 atoms, and those with Pr, Nd or a noble gas. Eleven electron barriers with those metals, seven of them Cr's, were then 0.77 eV off, or 0.43 without Cr on BN, which was 2.2 eV too low. Three more were stopped unfinished.", "properties": {"electron barrier": {"bar": "missed, with an error in a change of substrate of 0.63 eV, against a bar of 0.40 and 1.31 for predicting no change", "least_change_taken_as_resolved": "0.65 eV"}, "hole barrier": {"bar": "missed, with an error in a change of substrate of 0.80 eV, against a bar of 0.40 and 1.71 for predicting no change", "least_change_taken_as_resolved": "0.8 eV"}}, "failed": {"a barrier's change between two metals on one substrate": "an error of 0.44 eV, against a bar of 0.40 and 0.38 for predicting no change", "work of separation": "an error in a change of 1.04 J/m², against a bar of 0.45 and 0.54 for predicting no change"}}, "known_limit": "Against measurements of liquid metals on crystals with a gap, this method's works of separation did worse than predicting no change. They are those of ideal, clean faces, and can be many times the measured ones, above all on diamond, SiC and nitrides.", "warnings": ["Nothing tests how far the two crystals would react in time, or whether this interface could be grown. Other faces, endings or oxygen contents can give very different values."], "substrate": {"formula": "HfSiO4", "space_group": "I4_1/amd", "lattice_lengths_A": [6.557, 6.557, 5.963], "face": "(101)", "cells_in_the_ending": 1, "outer_planes_before_relaxing": "Hf, O₃ at 0.4 Å, SiO at 1.1 Å, SiO at 2.2 Å", "on_the_relaxed_bare_face": "each element's outermost atom lies at a depth of 0.0 Å for O, 0.2 Å for Hf and 0.8 Å for Si", "hse06_gap_eV": 7.29, "r2scan_rvv10_gap_without_spin_orbit_coupling_eV": 6.06, "spin_orbit_coupling_included": true, "bare_ionisation_energy_eV": 7.26, "bare_electron_affinity_eV": -0.03}, "film": {"formula": "Ti3AlC2", "space_group": "P6_3/mmc", "lattice_lengths_A": [3.067, 3.067, 18.604], "face": "(0001)", "cells_in_the_ending": 1, "outer_planes_before_relaxing": "Ti, C at 1.1 Å, Ti at 2.4 Å", "on_the_relaxed_bare_face": "each element's outermost atom lies at a depth of 0.0 Å for Ti, 1.0 Å for C and 7.0 Å for Al", "note": "The lattice lengths are the unstrained crystal's, and the bare levels the strained film's.", "bare_work_function_eV": 4.77}, "fit": "7 cells of Ti₃AlC₂(0001) on 2 of HfSiO₄(101), with [1-100] along [1-1-1], in 58.1 Å² and 204 atoms; the film is strained by +4.5% and −2.5% in the plane and −0.4% along its normal", "values": {"electron_barrier_eV": 2.27, "hole_barrier_eV": 5.02, "work_of_separation_J_per_m2": 1.78, "shortest_distance_across_A": 2.06, "interface_dipole_eV": 2.53}, "standard_errors": {}, "definitions": {"electron_barrier_eV": "The substrate's conduction edge less the Fermi level.", "hole_barrier_eV": "The Fermi level less the substrate's valence edge.", "work_of_separation_J_per_m2": "The energy to part the interface into two relaxed slabs, with the film still strained.", "shortest_distance_across_A": "The shortest distance between an atom of the substrate and one of the film.", "interface_dipole_eV": "How far joining raises the film's levels against the substrate's, from where a common vacuum level puts them."}, "search": ["the learned potential PET-MAD, with D3's dispersion, relaxed 32 placings of 2 pairs of endings, and has a work of separation of 2.30 J/m² for this one", "HfSiO₄ ends, before relaxing and in one cell of its face, in Hf, O₃ at 0.4 Å, SiO at 1.1 Å, SiO at 2.2 Å", "Ti₃AlC₂ ends, before relaxing and in one cell of its face, in Ti, C at 1.1 Å, Ti at 2.4 Å"], "other_endings": ["in the same DFT with Ti₃AlC₂ ending in Al, Ti at 2.3 Å, which ranks 0.75 J/m² behind: electron barrier 2.90 eV, hole barrier 4.39 eV, dipole +1.55 eV and work of separation 1.04 J/m², with a bare work function of 4.42 eV for Ti₃AlC₂ and Al–O nearest across (its joined cell's furthest atom, of O, moved 0.57 Å)"], "bonding": "shortest distance across 2.06 Å (Ti–O, the film's atom first); contacts within 1.17 times their covalent radii and 0.7 Å of both atoms' shortest: Ti–O 12.0 per nm² at 2.06–2.42 Å, Ti–Hf 5.2 per nm² at 2.81–2.83 Å", "structure": {"cell_A": [[5.512, 0.0, 0.0], [-2.288, 10.542, 0.0], [0.0, 0.0, 53.76]], "symbols": "Hf O O O O Si Si O O O O Hf Hf O O O O Si Si O O O O Hf Hf O O O O Si Si O O O O Hf Hf O O O O Si Si O O O O Hf Hf O O O O Si Si O O O O Hf Hf O O O O Si Si O O O O Hf Hf O O O O Si Si O O O O Hf Hf O O O O Si Si O O O O Hf Hf O O O O Si Si O O O O Hf Hf O O O O Si Si O O O O Hf Al Ti C Ti C Ti Al Ti C Ti C Ti Al Ti C Ti C Ti Al Ti C Ti C Ti Al Ti C Ti C Ti Al Ti C Ti C Ti Al Ti C Ti C Ti Al Ti C Ti C Ti Al Ti C Ti C Ti Al Ti C Ti C Ti Al Ti C Ti C Ti Al Ti C Ti C Ti Al Ti C Ti C Ti Al Ti C Ti C Ti", "substrate_atoms": 120, "positions_from_the_learned_potential_A": [[4.5, 3.33, 7.61], [3.13, 4.77, 7.44], [-0.03, 1.6, 7.44], [2.88, 2.13, 7.9], [0.55, 4.49, 8.26], [0.28, 0.2, 8.18], [2.95, 2.19, 9.48], [4.29, 3.17, 9.62], [0.4, 0.3, 9.86], [1.69, 2.77, 10.29], [3.14, 0.81, 10.29], [0.31, 4.31, 10.57], [1.39, 1.03, 11.65], [-0.04, 2.54, 12.0], [4.03, 4.49, 12.0], [1.27, 5.02, 12.26], [2.86, 2.11, 12.75], [4.16, 3.08, 12.77], [1.41, 5.12, 13.87], [1.1, 0.81, 13.89], [4.3, 3.18, 14.38], [4.0, 0.39, 14.67], [1.55, 3.71, 14.67], [2.55, 1.89, 14.98], [-0.21, 3.93, 16.08], [2.24, 0.15, 16.38], [0.8, 2.1, 16.38], [3.55, 2.63, 16.67], [1.25, 5.0, 17.16], [0.94, 0.69, 17.18], [3.69, 2.73, 18.28], [-0.51, 3.7, 18.3], [1.08, 0.8, 18.79], [2.39, 3.28, 19.08], [3.83, 1.33, 19.08], [0.94, 4.77, 19.39], [2.08, 1.54, 20.49], [0.63, 3.03, 20.8], [-0.81, 4.99, 20.8], [0.33, 0.24, 21.08], [3.53, 2.61, 21.57], [-0.68, 3.58, 21.59], [0.47, 0.35, 22.7], [1.77, 1.31, 22.72], [-0.57, 3.66, 23.23], [4.66, 0.88, 23.49], [2.19, 4.19, 23.48], [3.2, 2.39, 23.81], [0.45, 4.4, 24.86], [2.99, 0.67, 25.34], [1.46, 2.58, 25.29], [4.1, 3.23, 25.63], [0.34, 0.2, 25.86], [1.65, 1.19, 26.11], [4.33, 3.28, 27.25], [0.17, 4.2, 27.17], [1.66, 1.2, 27.74], [3.22, 3.9, 28.35], [4.52, 1.86, 27.98], [3.16, 10.54, 27.93], [0.6, 8.6, 7.61], [-0.77, 10.04, 7.44], [1.58, 6.87, 7.44], [-1.02, 7.4, 7.9], [2.16, 9.76, 8.26], [1.89, 5.48, 8.18], [-0.95, 7.46, 9.48], [0.39, 8.45, 9.62], [2.02, 5.57, 9.86], [3.3, 8.04, 10.29], [-0.76, 6.08, 10.29], [1.92, 9.58, 10.57], [3.0, 6.3, 11.65], [1.57, 7.81, 12.0], [0.13, 9.76, 12.0], [2.88, 10.29, 12.26], [-1.04, 7.39, 12.75], [0.26, 8.35, 12.77], [3.02, 10.39, 13.87], [2.71, 6.08, 13.89], [0.4, 8.45, 14.38], [0.1, 5.66, 14.67], [3.16, 8.98, 14.67], [-1.35, 7.16, 14.98], [1.41, 9.2, 16.08], [3.85, 5.42, 16.38], [2.41, 7.37, 16.38], [-0.35, 7.9, 16.67], [2.86, 10.27, 17.16], [2.55, 5.96, 17.18], [-0.21, 8.0, 18.28], [1.1, 8.97, 18.3], [2.69, 6.07, 18.79], [-1.51, 8.55, 19.08], [-0.07, 6.6, 19.08], [2.55, 10.04, 19.39], [3.69, 6.81, 20.49], [2.24, 8.31, 20.8], [0.8, 10.26, 20.8], [1.94, 5.51, 21.08], [-0.37, 7.89, 21.57], [0.94, 8.85, 21.59], [2.08, 5.62, 22.7], [3.38, 6.58, 22.72], [1.04, 8.93, 23.23], [0.77, 6.17, 23.46], [-1.69, 9.47, 23.47], [-0.68, 7.64, 23.77], [2.08, 9.7, 24.81], [-0.92, 5.97, 25.17], [3.18, 7.95, 25.29], [0.5, 8.51, 25.78], [1.97, 5.57, 25.77], [3.31, 6.49, 25.98], [0.35, 8.49, 27.41], [1.39, 9.59, 28.04], [3.49, 6.38, 27.56], [-1.12, 8.86, 28.0], [0.82, 7.1, 28.14], [1.72, 5.32, 27.86], [0.41, 5.39, 46.32], [4.12, 5.35, 44.09], [-0.53, 3.84, 43.02], [0.45, 5.34, 41.74], [4.13, 5.34, 40.45], [-0.53, 3.82, 39.38], [0.47, 5.33, 37.1], [-0.52, 3.82, 34.82], [4.12, 5.34, 33.77], [0.41, 5.34, 32.49], [-0.56, 3.83, 31.12], [4.02, 5.33, 30.08], [0.27, 2.37, 46.32], [3.99, 2.34, 44.09], [4.85, 0.83, 43.02], [0.32, 2.33, 41.74], [3.99, 2.33, 40.45], [4.85, 0.81, 39.38], [0.34, 2.31, 37.1], [4.85, 0.81, 34.82], [4.0, 2.33, 33.77], [0.32, 2.34, 32.48], [4.87, 0.84, 31.23], [4.02, 2.31, 30.07], [3.1, 3.88, 46.32], [1.3, 3.84, 44.09], [2.16, 2.33, 43.02], [3.14, 3.83, 41.74], [1.3, 3.83, 40.45], [2.16, 2.32, 39.38], [3.16, 3.82, 37.1], [2.16, 2.32, 34.82], [1.3, 3.84, 33.77], [3.17, 3.84, 32.48], [2.24, 2.34, 31.18], [1.33, 3.89, 30.26], [3.36, 9.9, 46.32], [1.57, 9.87, 44.09], [2.43, 8.36, 43.02], [-2.1, 9.86, 41.74], [1.57, 9.86, 40.45], [2.43, 8.34, 39.38], [-2.09, 9.84, 37.1], [2.43, 8.34, 34.82], [1.57, 9.85, 33.77], [-2.1, 9.86, 32.49], [2.42, 8.35, 31.17], [1.6, 9.88, 30.21], [2.96, 0.87, 46.32], [1.17, 0.83, 44.09], [-0.26, 9.86, 43.02], [3.01, 0.82, 41.74], [1.17, 0.82, 40.45], [-0.26, 9.85, 39.38], [3.02, 0.81, 37.1], [-0.26, 9.85, 34.82], [1.18, 0.82, 33.77], [3.04, 0.83, 32.49], [-0.27, 9.85, 31.17], [1.2, 0.86, 30.22], [3.23, 6.89, 46.32], [1.43, 6.86, 44.09], [2.29, 5.34, 43.02], [3.28, 6.85, 41.74], [1.44, 6.85, 40.45], [2.3, 5.33, 39.38], [3.29, 6.83, 37.1], [2.3, 5.33, 34.82], [1.43, 6.85, 33.77], [3.27, 6.85, 32.46], [2.28, 5.35, 31.28], [1.34, 6.83, 30.2], [0.54, 8.4, 46.32], [-1.26, 8.36, 44.09], [-0.4, 6.85, 43.02], [0.59, 8.35, 41.74], [-1.25, 8.35, 40.45], [-0.39, 6.84, 39.38], [0.6, 8.34, 37.1], [-0.39, 6.84, 34.82], [-1.25, 8.35, 33.77], [0.57, 8.35, 32.48], [-0.47, 6.85, 31.12], [-1.31, 8.45, 30.08]], "relaxed_positions_A": [[4.5, 3.33, 7.61], [3.13, 4.77, 7.44], [-0.03, 1.6, 7.44], [2.88, 2.13, 7.9], [0.55, 4.49, 8.26], [0.28, 0.2, 8.18], [2.95, 2.19, 9.48], [4.29, 3.17, 9.62], [0.4, 0.3, 9.86], [1.69, 2.77, 10.29], [3.14, 0.81, 10.29], [0.31, 4.31, 10.57], [1.39, 1.03, 11.65], [-0.04, 2.54, 12.0], [4.03, 4.49, 12.0], [1.27, 5.02, 12.26], [2.86, 2.11, 12.75], [4.16, 3.08, 12.77], [1.41, 5.12, 13.87], [1.1, 0.81, 13.89], [4.3, 3.18, 14.38], [4.0, 0.39, 14.67], [1.55, 3.71, 14.67], [2.55, 1.89, 14.98], [-0.21, 3.93, 16.08], [2.24, 0.15, 16.38], [0.8, 2.1, 16.38], [3.55, 2.63, 16.67], [1.25, 5.0, 17.16], [0.94, 0.69, 17.18], [3.69, 2.73, 18.28], [-0.51, 3.7, 18.3], [1.08, 0.8, 18.79], [2.39, 3.28, 19.08], [3.83, 1.33, 19.08], [0.94, 4.77, 19.39], [2.08, 1.54, 20.49], [0.63, 3.03, 20.8], [-0.81, 4.99, 20.8], [0.33, 0.24, 21.08], [3.53, 2.61, 21.57], [-0.68, 3.58, 21.59], [0.47, 0.35, 22.7], [1.77, 1.31, 22.72], [-0.56, 3.66, 23.22], [4.66, 0.89, 23.46], [2.19, 4.18, 23.45], [3.22, 2.38, 23.84], [0.46, 4.39, 24.86], [3.06, 0.71, 25.36], [1.51, 2.61, 25.28], [4.12, 3.2, 25.62], [0.46, 0.24, 25.74], [1.71, 1.22, 26.13], [4.35, 3.24, 27.24], [0.2, 4.14, 27.08], [1.61, 1.19, 27.74], [3.21, 3.87, 28.3], [4.53, 1.82, 28.02], [3.02, 10.41, 27.7], [0.6, 8.6, 7.61], [-0.77, 10.04, 7.44], [1.58, 6.87, 7.44], [-1.02, 7.4, 7.9], [2.16, 9.76, 8.26], [1.89, 5.48, 8.18], [-0.95, 7.46, 9.48], [0.39, 8.45, 9.62], [2.02, 5.57, 9.86], [3.3, 8.04, 10.29], [-0.76, 6.08, 10.29], [1.92, 9.58, 10.57], [3.0, 6.3, 11.65], [1.57, 7.81, 12.0], [0.13, 9.76, 12.0], [2.88, 10.29, 12.26], [-1.04, 7.39, 12.75], [0.26, 8.35, 12.77], [3.02, 10.39, 13.87], [2.71, 6.08, 13.89], [0.4, 8.45, 14.38], [0.1, 5.66, 14.67], [3.16, 8.98, 14.67], [-1.35, 7.16, 14.98], [1.41, 9.2, 16.08], [3.85, 5.42, 16.38], [2.41, 7.37, 16.38], [-0.35, 7.9, 16.67], [2.86, 10.27, 17.16], [2.55, 5.96, 17.18], [-0.21, 8.0, 18.28], [1.1, 8.97, 18.3], [2.69, 6.07, 18.79], [-1.51, 8.55, 19.08], [-0.07, 6.6, 19.08], [2.55, 10.04, 19.39], [3.69, 6.81, 20.49], [2.24, 8.31, 20.8], [0.8, 10.26, 20.8], [1.94, 5.51, 21.08], [-0.37, 7.89, 21.57], [0.94, 8.85, 21.59], [2.08, 5.62, 22.7], [3.38, 6.58, 22.72], [1.05, 8.93, 23.23], [0.76, 6.16, 23.43], [-1.68, 9.46, 23.43], [-0.65, 7.67, 23.81], [2.12, 9.71, 24.85], [-0.9, 5.95, 25.14], [3.19, 7.92, 25.25], [0.44, 8.51, 25.76], [1.96, 5.58, 25.72], [3.32, 6.47, 25.96], [0.29, 8.49, 27.39], [1.2, 9.62, 28.15], [3.5, 6.33, 27.54], [-1.21, 8.81, 27.97], [0.8, 7.1, 28.06], [1.7, 5.32, 27.84], [0.26, 5.4, 46.29], [3.98, 5.37, 44.06], [-0.68, 3.85, 42.99], [0.31, 5.36, 41.7], [3.98, 5.36, 40.42], [-0.67, 3.84, 39.35], [0.32, 5.34, 37.07], [-0.67, 3.84, 34.79], [3.98, 5.36, 33.73], [0.28, 5.36, 32.48], [-0.69, 3.86, 31.12], [3.92, 5.37, 30.06], [0.13, 2.39, 46.29], [3.84, 2.36, 44.06], [4.7, 0.84, 42.99], [0.17, 2.35, 41.7], [3.85, 2.34, 40.42], [4.71, 0.83, 39.35], [0.19, 2.33, 37.07], [4.71, 0.83, 34.79], [3.85, 2.34, 33.73], [0.18, 2.34, 32.44], [4.72, 0.86, 31.12], [3.85, 2.39, 30.06], [2.95, 3.9, 46.29], [1.15, 3.86, 44.06], [2.01, 2.35, 42.99], [3.0, 3.85, 41.7], [1.16, 3.85, 40.42], [2.02, 2.34, 39.35], [3.01, 3.84, 37.07], [2.02, 2.34, 34.79], [1.15, 3.85, 33.74], [3.02, 3.86, 32.46], [2.06, 2.34, 31.1], [1.17, 3.93, 30.25], [3.22, 9.92, 46.29], [1.42, 9.89, 44.06], [2.28, 8.37, 42.99], [-2.25, 9.88, 41.7], [1.42, 9.87, 40.42], [2.28, 8.36, 39.35], [-2.23, 9.86, 37.07], [2.29, 8.36, 34.79], [1.42, 9.88, 33.72], [-2.24, 9.89, 32.45], [2.28, 8.36, 31.13], [1.45, 9.88, 30.18], [2.81, 0.89, 46.29], [1.02, 0.85, 44.06], [-0.41, 9.88, 42.99], [2.86, 0.84, 41.7], [1.02, 0.84, 40.42], [-0.4, 9.87, 39.35], [2.88, 0.82, 37.07], [-0.4, 9.87, 34.79], [1.03, 0.84, 33.72], [2.87, 0.85, 32.44], [-0.42, 9.89, 31.1], [1.02, 0.86, 30.05], [3.08, 6.91, 46.29], [1.29, 6.87, 44.06], [2.15, 5.36, 42.99], [3.13, 6.86, 41.7], [1.29, 6.86, 40.42], [2.15, 5.35, 39.35], [3.15, 6.85, 37.07], [2.15, 5.35, 34.79], [1.28, 6.87, 33.73], [3.13, 6.86, 32.45], [2.15, 5.36, 31.26], [1.23, 6.82, 30.17], [0.39, 8.42, 46.29], [-1.4, 8.38, 44.06], [-0.54, 6.87, 42.99], [0.44, 8.37, 41.7], [-1.4, 8.37, 40.42], [-0.54, 6.85, 39.35], [0.46, 8.35, 37.07], [-0.54, 6.85, 34.79], [-1.4, 8.38, 33.72], [0.42, 8.37, 32.45], [-0.59, 6.87, 31.1], [-1.44, 8.43, 30.06]], "largest_force_eV_per_A": 0.066}, "run_times": ["structure search with the learned potential PET-MAD and D3 (204 atoms): 461 s on 16 vCPUs (Intel Xeon).", "r²SCAN+rVV10 potentials and edges of a bulk crystal in our DFT code (12 atoms): 7 s on 16 vCPUs (AMD EPYC).", "HSE06 band edges of a bulk crystal in our DFT code (12 atoms): 29 s on 16 vCPUs (Intel Xeon).", "r²SCAN+rVV10 relaxation of a slab in our DFT code, 5 runs (84 to 204 atoms): 74 to 1,946 s each on 16 vCPUs (AMD EPYC, Intel Xeon).", "r²SCAN+rVV10 single point of a slab in our DFT code, 2 runs (204 atoms): 305 to 426 s each on 60 vCPUs (Intel Xeon).", "r²SCAN+rVV10 single point of a slab in our DFT code, 3 runs (84 to 120 atoms): 91 to 157 s each on 16 vCPUs (Intel Xeon)."]}